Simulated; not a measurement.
{"material": "Pnma Ru₂Si(001) on P4/nmm SrTiN₂(001)", "family": "metals on semiconductors and insulators", "design": {"substrate": "SrTiN2", "film": "Ru2Si", "fit": 1}, "method": "One abrupt interface between two stoichiometric slabs in vacuum, at 0 K, with the film strained to the substrate. Indices are on the axes of each space group's standard setting. Each crystal was relaxed beforehand in r²SCAN+rVV10 in VASP. The learned potential PET-MAD ranked its faces and endings, and with D3 chose the arrangement, and but for magnetic metals and some other magnets set the film's thinning and inner displacements and each slab's far face, which DFT holds as they are. r²SCAN+rVV10 in our DFT code (PAW, 480 eV, dipole correction) relaxed up to 6 Å on each side of the interface, and the same atoms of each slab alone, for up to three pairs of endings. The values are those of the pair with the highest work of separation less the cost of its two cuts, which is the potential's less what the bare slabs gain in DFT. Band edges are those of the unstrained bulk crystals in HSE06, plus any spin–orbit shift from r²SCAN in VASP, lined up by the atoms' potentials in each slab's middle, and followed to the interface along any field there.", "check_against_measurements": {"summary": "The barriers were compared with published measurements on 249 pairs, whatever face was measured and with a pair's two barriers related by its measured gap, and were 0.45 eV off for electrons and 0.53 for holes (root mean square), with the largest misses on wide gaps. Their differences between two substrates under one metal beat predicting none, though for electrons only narrowly without the gaps of over 5 eV, but those between two metals on one substrate didn't: they were 0.44 eV off against 0.38, though 70% of those measured at 0.2 eV or more had the right sign. The works were compared with those of 62 pairs, mostly from liquid drops on ceramics or glass and then raised by 28% (the median by which the solid metals' calculated surface energies exceed their liquids' measured surface tensions), and were 0.76 J/m² too high on average, most of all on nitrides, SiC and diamond, and their differences were worse than predicting none (1.04 against 0.54 J/m²). The dipole is unchecked. Where two metals' barriers were calculated to differ by 0.65 eV or more, the measured difference was typically a third of that, so a ranking of metals is the calculation's, and may not hold in real contacts. The 25 electron barriers that were calculated at 0.6 eV or less, with 1.5 eV or more for holes, were 0.5 eV too low on average. About a fifth of the library was added after this comparison: most of its magnets, ordered alloys and semimetals, every crystal of over 24 atoms, and those with Pr, Nd or a noble gas. Eleven electron barriers with those metals, seven of them Cr's, were then 0.77 eV off, or 0.43 without Cr on BN, which was 2.2 eV too low. Three more were stopped unfinished.", "properties": {"electron barrier": {"bar": "missed, with an error in a change of substrate of 0.63 eV, against a bar of 0.40 and 1.31 for predicting no change", "least_change_taken_as_resolved": "0.65 eV"}, "hole barrier": {"bar": "missed, with an error in a change of substrate of 0.80 eV, against a bar of 0.40 and 1.71 for predicting no change", "least_change_taken_as_resolved": "0.8 eV"}}, "failed": {"a barrier's change between two metals on one substrate": "an error of 0.44 eV, against a bar of 0.40 and 0.38 for predicting no change", "work of separation": "an error in a change of 1.04 J/m², against a bar of 0.45 and 0.54 for predicting no change"}}, "known_limit": "Against measurements of liquid metals on crystals with a gap, this method's works of separation did worse than predicting no change. They are those of ideal, clean faces, and can be many times the measured ones, above all on diamond, SiC and nitrides.", "warnings": ["Nothing tests how far the two crystals would react in time, or whether this interface could be grown. Other faces, endings or oxygen contents can give very different values."], "caution": "Some of these results are doubtful; see the notes after them.", "substrate": {"formula": "SrTiN2", "space_group": "P4/nmm", "lattice_lengths_A": [3.877, 3.877, 7.692], "face": "(001)", "cells_in_the_ending": 1, "outer_planes_before_relaxing": "SrN, Ti at 1.9 Å, N₂ at 2.6 Å", "on_the_relaxed_bare_face": "each element's outermost atom lies at a depth of 0.0 Å for Sr, 0.1 Å for N and 1.9 Å for Ti", "hse06_gap_eV": 1.92, "r2scan_rvv10_gap_without_spin_orbit_coupling_eV": 1.15, "spin_orbit_coupling_included": true, "bare_ionisation_energy_eV": 3.2, "bare_electron_affinity_eV": 1.29}, "film": {"formula": "Ru2Si", "space_group": "Pnma", "lattice_lengths_A": [5.26, 4.004, 7.383], "face": "(001)", "cells_in_the_ending": 1, "outer_planes_before_relaxing": "RuSi, Ru at 1.1 Å, Ru at 1.6 Å, RuSi at 2.6 Å", "on_the_relaxed_bare_face": "each element's outermost atom lies at a depth of 0.0 Å for Ru and 0.1 Å for Si", "note": "The lattice lengths are the unstrained crystal's, and the bare levels the strained film's.", "bare_work_function_eV": 4.78}, "fit": "3 cells of Ru₂Si(001) on 4 of SrTiN₂(001), with [010] along [100], in 60.1 Å² and 168 atoms; the film is strained by −1.7% and −3.2% in the plane and +3.2% along its normal", "values": {"electron_barrier_eV": 0.15, "hole_barrier_eV": 1.77, "work_of_separation_J_per_m2": 2.04, "shortest_distance_across_A": 1.87, "interface_dipole_eV": 3.34}, "standard_errors": {"electron_barrier_eV": 0.2, "hole_barrier_eV": 0.2, "interface_dipole_eV": 0.2}, "definitions": {"electron_barrier_eV": "The substrate's conduction edge less the Fermi level.", "hole_barrier_eV": "The Fermi level less the substrate's valence edge.", "work_of_separation_J_per_m2": "The energy to part the interface into two relaxed slabs, with the film still strained.", "shortest_distance_across_A": "The shortest distance between an atom of the substrate and one of the film.", "interface_dipole_eV": "How far joining raises the film's levels against the substrate's, from where a common vacuum level puts them.", "standard_errors": "Rough allowances for tied endings, a field in a slab, charge in r²SCAN's bands or a semimetal's gap on the k-mesh. They aren't statistical, and leave out the method's own error."}, "search": ["the learned potential PET-MAD, with D3's dispersion, relaxed 32 placings, and has a work of separation of 2.29 J/m² for this one", "SrTiN₂ ends, before relaxing and in one cell of its face, in SrN, Ti at 1.9 Å, N₂ at 2.6 Å", "Ru₂Si ends, before relaxing and in one cell of its face, in RuSi, Ru at 1.1 Å, Ru at 1.6 Å, RuSi at 2.6 Å"], "other_endings": [], "bonding": "shortest distance across 1.87 Å (Si–N, the film's atom first); contacts within 1.17 times their covalent radii and 0.7 Å of both atoms' shortest: Si–N 1.7 per nm² at 1.87 Å, Ru–N 5.0 per nm² at 1.97–2.06 Å, Ru–Sr 8.3 per nm² at 3.13–3.59 Å, Si–Sr 6.7 per nm² at 3.13–3.15 Å", "structure": {"cell_A": [[3.877, 0.0, 0.0], [0.0, 15.508, 0.0], [0.0, 0.0, 50.4]], "symbols": "Sr N Ti N N Ti N Sr Sr N Ti N N Ti N Sr Sr N Ti N N Ti N Sr Sr N Ti N N Ti N Sr Sr N Ti N N Ti N Sr Sr N Ti N N Ti N Sr Sr N Ti N N Ti N Sr Sr N Ti N N Ti N Sr Sr N Ti N N Ti N Sr Sr N Ti N N Ti N Sr Sr N Ti N N Ti N Sr Sr N Ti N N Ti N Sr Ru Si Ru Ru Si Ru Ru Si Ru Ru Si Ru Ru Si Ru Ru Si Ru Ru Si Ru Ru Si Ru Ru Si Ru Ru Si Ru Ru Si Ru Ru Si Ru Ru Si Ru Ru Si Ru Ru Si Ru Ru Si Ru Ru Si Ru Ru Si Ru Ru Si Ru Ru Si Ru Ru Si Ru Ru Si Ru Ru Si Ru Ru Si Ru", "substrate_atoms": 96, "positions_from_the_learned_potential_A": [[0.01, 1.94, 6.99], [1.94, 0.0, 7.15], [1.94, 0.0, 8.96], [3.87, 0.0, 9.62], [1.93, 1.94, 9.62], [3.88, 1.94, 10.28], [0.0, 1.94, 12.11], [1.94, 0.0, 12.21], [0.0, 1.94, 14.7], [1.94, 0.0, 14.81], [1.94, 0.0, 16.64], [0.0, 0.0, 17.3], [1.94, 1.94, 17.3], [0.0, 1.94, 17.97], [0.0, 1.94, 19.8], [1.94, 0.0, 19.91], [0.0, 1.94, 22.4], [1.94, 0.0, 22.5], [1.94, 0.0, 24.33], [0.0, 0.03, 25.05], [1.94, 1.98, 24.98], [0.0, 1.99, 25.63], [0.0, 2.17, 27.45], [1.95, 0.18, 27.65], [0.01, 5.82, 6.99], [1.94, 3.88, 7.15], [1.94, 3.88, 8.96], [3.87, 3.88, 9.62], [1.93, 5.82, 9.62], [3.88, 5.82, 10.28], [0.0, 5.82, 12.11], [1.94, 3.88, 12.21], [0.0, 5.82, 14.7], [1.94, 3.88, 14.81], [1.94, 3.88, 16.64], [0.0, 3.88, 17.3], [1.94, 5.82, 17.3], [0.0, 5.82, 17.97], [0.0, 5.82, 19.8], [1.94, 3.88, 19.91], [0.0, 5.82, 22.4], [1.94, 3.88, 22.5], [1.94, 3.9, 24.31], [0.0, 3.94, 24.96], [1.94, 5.83, 25.12], [0.0, 5.84, 25.69], [0.0, 5.8, 27.58], [1.94, 3.97, 27.37], [0.01, 9.7, 6.99], [1.94, 7.75, 7.15], [1.94, 7.76, 8.96], [3.87, 7.76, 9.62], [1.93, 9.7, 9.62], [3.88, 9.69, 10.28], [0.0, 9.69, 12.11], [1.94, 7.75, 12.21], [0.0, 9.69, 14.7], [1.94, 7.75, 14.81], [1.94, 7.75, 16.64], [0.0, 7.75, 17.3], [1.94, 9.69, 17.3], [0.0, 9.69, 17.97], [0.0, 9.69, 19.8], [1.94, 7.75, 19.91], [0.0, 9.69, 22.4], [1.94, 7.75, 22.5], [1.94, 7.75, 24.32], [0.0, 7.71, 24.95], [1.94, 9.66, 24.99], [0.0, 9.64, 25.66], [0.0, 9.46, 27.47], [1.94, 7.58, 27.64], [0.01, 13.57, 6.99], [1.94, 11.63, 7.15], [1.94, 11.63, 8.96], [3.87, 11.63, 9.62], [1.93, 13.57, 9.62], [3.88, 13.57, 10.28], [0.0, 13.57, 12.11], [1.94, 11.63, 12.21], [0.0, 13.57, 14.7], [1.94, 11.63, 14.81], [1.94, 11.63, 16.64], [0.0, 11.63, 17.3], [1.94, 13.57, 17.3], [0.0, 13.57, 17.97], [0.0, 13.57, 19.8], [1.94, 11.63, 19.91], [0.0, 13.57, 22.4], [1.94, 11.63, 22.5], [1.94, 11.62, 24.34], [0.0, 11.61, 25.08], [1.94, 13.57, 24.97], [0.01, 13.57, 25.67], [0.01, 13.59, 27.49], [1.95, 11.52, 27.68], [1.95, 0.83, 43.41], [1.95, 3.27, 43.23], [0.01, 15.08, 42.51], [0.01, 2.19, 42.01], [1.95, 1.05, 41.07], [1.95, 3.72, 40.79], [0.01, 0.33, 39.93], [0.01, 3.06, 39.54], [1.95, 1.89, 38.7], [1.95, 4.48, 38.2], [0.01, 0.49, 37.37], [0.01, 2.93, 37.01], [1.95, 1.14, 36.1], [1.95, 3.58, 35.74], [0.01, 15.1, 34.91], [0.01, 2.21, 34.41], [1.95, 1.06, 33.59], [1.95, 3.8, 33.2], [0.01, 0.36, 32.4], [0.01, 3.11, 32.0], [1.95, 1.95, 31.12], [1.95, 4.45, 30.42], [0.01, 0.54, 30.08], [0.01, 2.74, 29.38], [1.95, 11.17, 43.41], [1.95, 13.61, 43.23], [0.01, 9.91, 42.51], [0.01, 12.53, 42.01], [1.95, 11.39, 41.07], [1.95, 14.06, 40.79], [0.01, 10.67, 39.93], [0.01, 13.4, 39.54], [1.95, 12.23, 38.7], [1.95, 14.81, 38.2], [0.01, 10.83, 37.37], [0.01, 13.27, 37.01], [1.95, 11.48, 36.1], [1.95, 13.92, 35.74], [0.01, 9.93, 34.91], [0.01, 12.51, 34.43], [1.95, 11.32, 33.6], [1.95, 14.1, 33.26], [0.01, 10.66, 32.38], [0.01, 13.4, 32.11], [1.95, 12.31, 31.14], [1.95, 14.84, 30.7], [0.01, 11.34, 30.12], [0.01, 13.58, 29.44], [1.95, 6.0, 43.41], [1.95, 8.44, 43.23], [0.01, 4.74, 42.51], [0.01, 7.36, 42.01], [1.95, 6.22, 41.07], [1.95, 8.89, 40.79], [0.01, 5.5, 39.93], [0.01, 8.23, 39.54], [1.95, 7.06, 38.7], [1.95, 9.64, 38.2], [0.01, 5.66, 37.37], [0.01, 8.1, 37.01], [1.95, 6.31, 36.1], [1.95, 8.75, 35.74], [0.01, 4.76, 34.91], [0.01, 7.32, 34.38], [1.95, 6.22, 33.44], [1.95, 8.84, 33.15], [0.01, 5.56, 32.15], [0.01, 8.11, 31.93], [1.94, 7.09, 30.86], [1.95, 9.74, 30.65], [0.01, 5.52, 29.42], [0.01, 9.09, 29.43]], "relaxed_positions_A": [[0.01, 1.94, 6.99], [1.94, 0.0, 7.15], [1.94, 0.0, 8.96], [3.87, 0.0, 9.62], [1.93, 1.94, 9.62], [3.88, 1.94, 10.28], [0.0, 1.94, 12.11], [1.94, 0.0, 12.21], [0.0, 1.94, 14.7], [1.94, 0.0, 14.81], [1.94, 0.0, 16.64], [0.0, 0.0, 17.3], [1.94, 1.94, 17.3], [0.0, 1.94, 17.97], [0.0, 1.94, 19.8], [1.94, 0.0, 19.91], [0.0, 1.94, 22.4], [1.94, 0.0, 22.5], [1.94, -0.0, 24.33], [0.0, 0.01, 24.99], [1.94, 1.97, 24.97], [0.0, 1.98, 25.63], [0.0, 2.14, 27.45], [1.94, 0.14, 27.64], [0.01, 5.82, 6.99], [1.94, 3.88, 7.15], [1.94, 3.88, 8.96], [3.87, 3.88, 9.62], [1.93, 5.82, 9.62], [3.88, 5.82, 10.28], [0.0, 5.82, 12.11], [1.94, 3.88, 12.21], [0.0, 5.82, 14.7], [1.94, 3.88, 14.81], [1.94, 3.88, 16.64], [0.0, 3.88, 17.3], [1.94, 5.82, 17.3], [0.0, 5.82, 17.97], [0.0, 5.82, 19.8], [1.94, 3.88, 19.91], [0.0, 5.82, 22.4], [1.94, 3.88, 22.5], [1.94, 3.89, 24.31], [0.0, 3.93, 24.94], [1.94, 5.81, 25.09], [0.0, 5.83, 25.69], [0.0, 5.78, 27.58], [1.94, 3.92, 27.4], [0.01, 9.7, 6.99], [1.94, 7.75, 7.15], [1.94, 7.76, 8.96], [3.87, 7.76, 9.62], [1.93, 9.7, 9.62], [3.88, 9.69, 10.28], [0.0, 9.69, 12.11], [1.94, 7.75, 12.21], [0.0, 9.69, 14.7], [1.94, 7.75, 14.81], [1.94, 7.75, 16.64], [0.0, 7.75, 17.3], [1.94, 9.69, 17.3], [0.0, 9.69, 17.97], [0.0, 9.69, 19.8], [1.94, 7.75, 19.91], [0.0, 9.69, 22.4], [1.94, 7.75, 22.5], [1.94, 7.74, 24.32], [0.0, 7.71, 24.92], [1.94, 9.66, 24.98], [0.0, 9.62, 25.66], [0.0, 9.45, 27.48], [1.94, 7.6, 27.71], [0.01, 13.57, 6.99], [1.94, 11.63, 7.15], [1.94, 11.63, 8.96], [3.87, 11.63, 9.62], [1.93, 13.57, 9.62], [3.88, 13.57, 10.28], [0.0, 13.57, 12.11], [1.94, 11.63, 12.21], [0.0, 13.57, 14.7], [1.94, 11.63, 14.81], [1.94, 11.63, 16.64], [0.0, 11.63, 17.3], [1.94, 13.57, 17.3], [0.0, 13.57, 17.97], [0.0, 13.57, 19.8], [1.94, 11.63, 19.91], [0.0, 13.57, 22.4], [1.94, 11.63, 22.5], [1.94, 11.62, 24.34], [0.0, 11.6, 25.01], [1.94, 13.56, 24.98], [0.0, 13.56, 25.66], [0.0, 13.58, 27.49], [1.94, 11.52, 27.7], [1.94, 0.85, 43.47], [1.94, 3.29, 43.29], [0.01, 15.11, 42.57], [0.0, 2.22, 42.07], [1.94, 1.07, 41.13], [1.94, 3.74, 40.85], [0.0, 0.35, 39.99], [0.0, 3.09, 39.6], [1.94, 1.92, 38.76], [1.94, 4.5, 38.26], [0.01, 0.52, 37.43], [0.0, 2.95, 37.07], [1.94, 1.17, 36.16], [1.94, 3.61, 35.8], [0.0, 15.13, 34.97], [0.0, 2.22, 34.49], [1.94, 1.13, 33.63], [1.94, 3.82, 33.23], [0.0, 0.39, 32.46], [0.0, 3.12, 32.07], [1.94, 1.97, 31.17], [1.94, 4.49, 30.47], [0.0, 0.52, 30.09], [0.0, 2.74, 29.42], [1.94, 11.19, 43.47], [1.94, 13.63, 43.29], [0.01, 9.94, 42.57], [0.0, 12.56, 42.07], [1.94, 11.41, 41.13], [1.94, 14.08, 40.85], [0.0, 10.69, 39.99], [0.0, 13.42, 39.6], [1.94, 12.26, 38.76], [1.94, 14.84, 38.26], [0.01, 10.86, 37.43], [0.0, 13.29, 37.07], [1.94, 11.51, 36.16], [1.94, 13.94, 35.8], [0.0, 9.96, 34.97], [0.0, 12.53, 34.49], [1.94, 11.38, 33.65], [1.94, 14.15, 33.31], [0.0, 10.71, 32.44], [0.0, 13.43, 32.16], [1.94, 12.35, 31.2], [1.94, 14.89, 30.81], [0.0, 11.33, 30.15], [0.0, 13.59, 29.46], [1.94, 6.02, 43.47], [1.94, 8.46, 43.29], [0.01, 4.77, 42.57], [0.0, 7.39, 42.07], [1.94, 6.24, 41.13], [1.94, 8.91, 40.85], [0.0, 5.52, 39.99], [0.0, 8.26, 39.6], [1.94, 7.09, 38.76], [1.94, 9.67, 38.26], [0.01, 5.69, 37.43], [0.0, 8.12, 37.07], [1.94, 6.34, 36.16], [1.94, 8.78, 35.8], [0.0, 4.79, 34.97], [0.0, 7.34, 34.44], [1.94, 6.27, 33.5], [1.94, 8.91, 33.19], [0.0, 5.57, 32.22], [0.0, 8.13, 31.99], [1.94, 7.12, 30.97], [1.94, 9.8, 30.77], [0.0, 5.46, 29.42], [0.0, 9.1, 29.45]], "largest_force_eV_per_A": 0.048}, "notes_on_the_results": {"warnings": ["The Fermi level has reached r²SCAN's own conduction band, whose carriers hold it back, so the barriers are less sure. The edges are read just behind the relaxed atoms."]}, "run_times": ["structure search with the learned potential PET-MAD and D3 (168 atoms): 253 s on 16 vCPUs (AMD EPYC).", "r²SCAN+rVV10 potentials and edges of a bulk crystal in our DFT code (8 atoms): 14 s on 16 vCPUs (AMD EPYC).", "HSE06 band edges of a bulk crystal in our DFT code (8 atoms): 4 s on 16 vCPUs (AMD EPYC).", "r²SCAN+rVV10 relaxation of a slab in our DFT code, 3 runs (72 to 168 atoms): 134 to 1,240 s each on 16 vCPUs (Intel Xeon).", "r²SCAN+rVV10 single point of a slab in our DFT code, 3 runs (72 to 168 atoms): 89 to 417 s each on 16 vCPUs (Intel Xeon)."]}